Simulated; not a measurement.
{"formula": "Y6Pd13Ga4", "space_group": "Im-3m", "property": "plasma frequency and Fermi velocity", "method": {"name": "r²SCAN", "program": "The DFT code and BoltzTraP2 26.3.1", "known_error": "In our tests on 28 metals, its plasma frequencies missed the measured ones by 13% in the median and were mostly too high, most of all in the magnets Fe and FeSn, at 1.7 and 2.6 times the measured."}, "notes": ["BoltzTraP2 interpolated the bands from 328 irreducible k-points. The sums over the Fermi surface are at 300 K, without spin–orbit coupling. The plasma frequency is Drude's, unscreened. All electrons are taken to have one mean free path λ, which isn't calculated. Correlations that make electrons heavier are left out."], "structure": {"cell": {"a": 9.476}, "sites": [["Y", "12e", 0.301, 0, 0], ["Pd", "2a", 0, 0, 0], ["Pd", "24h", 0, 0.3259, 0.3259], ["Ga", "8c", 0.25, 0.25, 0.25]], "relaxed_in": "r²SCAN", "starting_structure": "a guess, made by putting other elements into another crystal's structure, and relaxing or resizing it with learned potentials"}, "values": {"plasma_frequency_eV": 2.84, "rms_fermi_velocity_1e5_m_per_s": 3.7, "resistivity_times_mean_free_path_1e-16_ohm_m2": 25.3}, "ground_state": {"method": "r²SCAN", "program": "dft", "energy_above_hull_meV_per_atom": 12, "magnetic_order": "none"}, "notes_on_the_results": {"notes": ["On their own k-mesh, these sums have 0.42 states per eV and atom at the Fermi level."]}, "run_times": {"this_property": ["r²SCAN single point with band energies, 9 runs (23 atoms, 5×5×5 k-mesh): from 14 s (bands at 29 k-points) to 2.4 min (bands at 320 k-points) on 16 vCPUs (Intel Xeon), summing to 11 min.", "BoltzTraP2, band interpolation and Boltzmann transport, 5 runs (23 atoms, 11 bands): from 3 s (16 irreducible k-points) to 8 s (328 irreducible k-points) on 4 vCPUs (AMD EPYC), summing to 25 s.", "Together these used 2.9 vCPU-hours."]}}